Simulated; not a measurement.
{"material": "amorphous Ge₃₀As₁₀Se₆₀", "family": "chalcogenide glasses", "design": {"Ge": 30, "As": 10, "Sb": 0, "Si": 0, "Ga": 0, "chalcogens": {"Se": 100}}, "nominal_atomic_percent": {"Ge": 30, "As": 10, "Se": 60.0}, "method": "One small cell of this glass, which a learned potential quenched from the melt. r²SCAN-D3 in the DFT code relaxed the atoms without spin, in a cell whose volume the potential had set, and HSE06 was run on the result. A gap lies between a cell's highest filled and lowest empty levels at Γ. The gap without tail states leaves about four orbitals per hundred atoms out of each band. The formation energy is from the elements' crystals, with no correction. The quench is many orders of magnitude faster than any real melt's, and the glass has no hydrogen or pores, so a deposited film may be denser or lighter. This composition may crystallise or unmix when it is really melted. In tests r²SCAN-D3 lowered the potential's resting cells by 20 to 75 meV/atom, so the potential's structures are approximate.", "check_against_measurements": "None of these values has been checked against measurements.", "atoms_in_the_cell": {"As": 8, "Ge": 24, "Se": 48}, "shows_crystalline_order": false, "formation_energy_ev_per_atom": -0.149, "r2scan_gap_ev": 0.785, "r2scan_gap_without_tail_states_ev": 1.751, "hse06_gap_ev": 1.195, "hse06_gap_without_tail_states_ev": 2.276, "relaxation": {"converged": true, "steps": 12, "energy_change_ev": -2.51, "largest_force_left_ev_per_angstrom": 0.04}, "structure_from_the_learned_potential": {"cubic_cell_side_angstrom": 13.438, "positions_angstrom": {"As": [[0.141, 7.979, 13.022], [0.412, 6.466, 1.614], [3.371, 13.361, 12.061], [12.834, 6.437, 4.981], [11.981, 6.176, 9.064], [2.726, 6.443, 10.667], [7.259, 13.364, 2.915], [11.537, 5.49, 1.626]], "Ge": [[9.451, 1.707, 6.415], [4.874, 3.853, 11.627], [10.324, 11.218, 6.959], [3.971, 10.399, 11.102], [5.349, 2.539, 1.518], [8.047, 2.811, 12.758], [11.2, 2.488, 12.164], [11.426, 7.943, 6.406], [6.405, 1.558, 4.607], [6.445, 7.896, 5.058], [10.445, 9.854, 13.42], [2.073, 0.696, 3.676], [7.21, 12.793, 7.47], [3.571, 9.927, 5.464], [12.481, 12.61, 2.61], [9.171, 7.802, 7.532], [2.426, 11.0, 8.139], [5.841, 7.325, 12.047], [10.265, 12.448, 11.741], [7.754, 8.392, 1.76], [12.537, 1.856, 4.708], [6.138, 11.206, 3.403], [10.56, 0.136, 9.539], [12.513, 3.262, 1.93]], "Se": [[8.548, 1.334, 8.639], [1.34, 10.103, 6.225], [2.937, 4.025, 10.292], [5.67, 0.23, 1.115], [13.319, 2.747, 13.228], [9.635, 0.894, 13.224], [9.164, 12.893, 5.528], [12.119, 11.499, 12.969], [2.008, 13.337, 8.521], [6.324, 5.465, 10.673], [11.214, 7.767, 12.605], [4.622, 2.885, 3.749], [5.94, 9.858, 1.443], [8.665, 10.753, 12.127], [11.369, 10.009, 5.235], [5.91, 9.15, 10.56], [7.432, 6.624, 3.337], [1.282, 13.276, 10.741], [8.13, 3.15, 5.107], [4.873, 12.493, 10.401], [7.418, 3.676, 1.417], [6.992, 6.859, 7.105], [11.963, 1.995, 10.003], [0.048, 8.091, 3.325], [4.677, 10.499, 7.485], [7.359, 10.104, 5.116], [3.702, 3.613, 0.268], [3.63, 7.079, 12.872], [9.713, 4.317, 11.957], [1.96, 9.671, 10.039], [3.249, 11.186, 13.195], [7.941, 7.164, 13.191], [11.613, 2.657, 6.697], [12.03, 12.281, 8.182], [6.329, 2.0, 11.325], [3.801, 11.573, 3.772], [9.793, 9.573, 2.231], [0.418, 6.212, 11.399], [4.09, 7.766, 4.677], [11.04, 1.576, 2.849], [0.043, 13.132, 5.011], [8.882, 10.052, 8.418], [5.408, 0.762, 6.574], [10.871, 5.582, 3.925], [1.122, 13.354, 1.587], [0.776, 3.249, 3.675], [9.679, 6.565, 9.529], [12.682, 8.332, 8.427]]}}, "structure_relaxed_by_dft": {"cubic_cell_side_angstrom": 13.438, "positions_angstrom": {"As": [[0.182, 7.831, 13.021], [0.241, 6.411, 1.676], [3.219, 13.142, 12.332], [12.798, 6.593, 4.992], [11.641, 5.936, 8.454], [2.752, 6.382, 10.684], [7.15, 13.41, 2.907], [11.347, 5.437, 1.711]], "Ge": [[9.533, 1.781, 6.276], [4.927, 3.717, 11.492], [10.175, 11.218, 7.001], [3.981, 10.301, 11.205], [5.419, 2.702, 1.51], [8.183, 2.789, 12.611], [11.354, 2.565, 12.074], [11.402, 7.837, 6.591], [6.356, 1.671, 4.604], [6.242, 7.982, 5.012], [10.63, 9.768, 0.081], [2.429, 0.562, 3.61], [7.136, 13.224, 7.72], [3.427, 9.99, 5.581], [12.778, 12.148, 2.437], [9.012, 7.846, 7.502], [2.293, 10.957, 8.275], [5.934, 7.292, 12.029], [10.801, 12.475, 11.761], [7.739, 8.523, 1.744], [12.842, 1.679, 4.64], [5.94, 11.297, 3.336], [10.295, 0.332, 9.609], [12.476, 3.245, 1.942]], "Se": [[8.593, 1.893, 8.436], [1.207, 10.079, 6.325], [3.031, 3.906, 10.136], [5.54, 0.375, 1.166], [13.376, 2.653, 13.259], [9.808, 1.031, 13.177], [8.856, 12.957, 5.684], [12.604, 11.072, 0.183], [1.683, 13.234, 8.828], [6.456, 5.37, 10.741], [11.32, 7.808, 12.352], [4.826, 3.262, 3.704], [6.003, 10.045, 1.306], [9.082, 10.845, 12.087], [11.191, 10.029, 5.329], [6.002, 9.192, 10.661], [7.203, 6.774, 3.242], [1.112, 13.12, 11.066], [8.253, 3.111, 4.852], [4.703, 12.46, 10.532], [7.501, 3.751, 1.188], [6.816, 6.947, 7.013], [12.026, 1.997, 9.921], [13.36, 8.185, 3.249], [4.553, 10.753, 7.506], [7.045, 10.222, 5.116], [3.753, 3.545, 0.111], [3.718, 7.06, 12.861], [9.806, 4.355, 11.906], [1.968, 9.537, 10.134], [3.172, 10.92, 13.338], [7.982, 7.235, 13.219], [11.709, 2.657, 6.476], [11.724, 12.584, 8.056], [6.441, 1.855, 11.269], [3.554, 11.442, 3.663], [9.843, 9.445, 2.29], [0.629, 5.878, 11.637], [3.906, 7.857, 4.692], [11.283, 1.314, 2.839], [0.666, 13.286, 5.29], [8.632, 10.117, 8.362], [5.318, 0.924, 6.544], [10.768, 5.746, 3.976], [1.312, 13.2, 1.551], [0.807, 3.295, 3.573], [9.457, 6.361, 9.285], [12.669, 8.13, 8.55]]}}, "run_times": ["a learned potential's quench at 0.5 K/ps in LAMMPS, 4 melts to a run, 4 runs (400 atoms): 6,588 to 7,970 s each on 4 vCPUs (AMD EPYC).", "a learned potential's quench of 6 small cells in LAMMPS (80 atoms): 235 s on 4 vCPUs (AMD EPYC).", "r²SCAN-D3 relaxation, 6 runs (80 atoms): 114 to 341 s each on 16 vCPUs (AMD EPYC).", "r²SCAN-D3 single point, 6 runs (80 atoms): 14 to 31 s each on 16 vCPUs (AMD EPYC, Intel Xeon).", "HSE06 single point, 6 runs (80 atoms): 30 to 87 s each on 16 vCPUs (AMD EPYC, Intel Xeon)."]}